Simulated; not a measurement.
{"title": "Ordered monolayers of R–NH₂ (R = octyl) on bare Cu(111)", "method": "Plane-wave PAW DFT in VASP 6.6.1, at 0 K with no vibrations. rev-vdW-DF2 relaxed the structures, and r²SCAN+rVV10, optB88-vdW and BEEF-vdW are single points on those. The three vdW-DFs use VASP's recommended PAW datasets at 500 eV, and r²SCAN+rVV10 harder ones at 600 eV. The single points have real-space projectors, a dipole correction and on a metal a finer mesh of k-points than the relaxations. Smearing is Gaussian, of 0.15 eV on a metal and otherwise 0.03, and energies are extrapolated to none. At each density, rigid molecules with extended chains were packed from random starts, the learned potential PET-MAD-S with D3 relaxed and varied the best of those, and DFT relaxed the lowest few. The free molecule is the lowest of up to four conformers, with its chain extended.", "known_errors": "This kind of calculation missed our marks against measured monolayers, each of which was compared at its measured density, or else at the one with the lowest energy per molecule. For 33 layers the change of work function was off by 0.5 to 0.6 eV (69 to 87%, by the functional), mostly too negative, which is about as poor as guessing one value. Only 8 of those were measured from a clean face, and there rev-vdW-DF2 was off by 0.4 eV (56%). The tilts of 22 were off by 23° (109%), mostly too large. The thicknesses of 13 were off by 18%, and the densities of 18 by 19%, both mostly too small. The energies are unchecked. A second, harder search of 55 random layers found a packing over 0.1 eV lower for 3 of them, by up to 0.3 eV (16%). It moved their changes of work function, which depend strongly on the packing, by about 0.14 eV (12%) on average, and by up to 1.6 eV. Finer k-points moved 16 layers' energies by at most 0.02 eV (0.3% on average). The layer is a perfect crystal with at most three molecules in its cell, on a flat face. So small a cell can space the heads unevenly, which overstates a layer's crowding. A real layer has disordered chains, domains and pinholes, and may rebuild the face, as thiolates do on Cu, Ag and Au by binding adatoms. The search started from the stated form of the head, with acidic protons free to move, so another form may be lower. No barrier to forming the layer, or to its falling apart, was calculated. The energies leave out the entropy that a gas loses on binding, and any solvent, so they don't by themselves say which density forms. ", "face": {"name": "bare Cu(111)", "made": "The slab was cut from the bulk crystal, with 4 atomic layers. The lowest 2 are held at the bulk's places. It keeps the lattice constants of r²SCAN+rVV10, and was relaxed again in each layer's own cell."}, "molecule": {"formula": "C₈H₁₉N", "smiles": "NCCCCCCCC", "R": "octyl"}, "equation": "R–NH₂ → RNH₂*", "notation": "* marks what is on the face, and a negative energy is downhill from the clean face and the gas. A tilt is from the face's normal, and the thickness runs from the clean face's highest atom to each molecule's highest, both other than H, and is averaged over the cell's molecules. The change of work function is that of the vacuum level over the face, against that under the slab.", "layers": [{"molecules_per_nm²": 5.21, "area_per_molecule_Å²": 19.2, "molecules_in_the_cell": 2, "k_points": "5×10", "energy_of_the_equation_per_molecule_eV": {"rev-vdW-DF2": -1.16, "r²SCAN+rVV10": -1.26, "optB88-vdW": -1.46, "BEEF-vdW": -0.83}, "energy_per_area_in_rev-vdW-DF2_eV_per_nm²": -6.1, "change_of_work_function_eV": {"rev-vdW-DF2": -1.97, "r²SCAN+rVV10": -2.02, "optB88-vdW": -1.92, "BEEF-vdW": -1.88}, "work_function_of_the_clean_slab_eV": {"rev-vdW-DF2": 5.07, "r²SCAN+rVV10": 4.95, "optB88-vdW": 5.08, "BEEF-vdW": 4.99}, "tilt_of_each_tail_degrees": [23, 22], "thickness_Å": 12.0, "gauche_bonds_within_the_cell's_tails": 0, "each_molecule's_bonds_to_the_face_Å": ["N–Cu 2.14", "none"], "packings_relaxed_with_the_potential": 80, "DFT's_other_packings_above_it_eV_per_molecule": [0.07, 0.07], "notes_on_the_results": {"doubts": ["Not every molecule has a bond to the face, going by distances."]}}, {"molecules_per_nm²": 4.55, "area_per_molecule_Å²": 22.0, "molecules_in_the_cell": 1, "k_points": "9×9", "energy_of_the_equation_per_molecule_eV": {"rev-vdW-DF2": -1.17, "r²SCAN+rVV10": -1.3, "optB88-vdW": -1.46, "BEEF-vdW": -0.8}, "energy_per_area_in_rev-vdW-DF2_eV_per_nm²": -5.4, "change_of_work_function_eV": {"rev-vdW-DF2": -2.81, "r²SCAN+rVV10": -2.9, "optB88-vdW": -2.76, "BEEF-vdW": -2.74}, "work_function_of_the_clean_slab_eV": {"rev-vdW-DF2": 5.08, "r²SCAN+rVV10": 4.96, "optB88-vdW": 5.08, "BEEF-vdW": 4.98}, "tilt_of_each_tail_degrees": [35], "thickness_Å": 10.6, "gauche_bonds_within_the_cell's_tails": 0, "each_molecule's_bonds_to_the_face_Å": ["N–Cu 2.19"], "packings_relaxed_with_the_potential": 66, "DFT's_other_packings_above_it_eV_per_molecule": [0.03, 0.05]}, {"molecules_per_nm²": 3.64, "area_per_molecule_Å²": 27.4, "molecules_in_the_cell": 1, "k_points": "7×10", "energy_of_the_equation_per_molecule_eV": {"rev-vdW-DF2": -1.22, "r²SCAN+rVV10": -1.4, "optB88-vdW": -1.5, "BEEF-vdW": -0.69}, "energy_per_area_in_rev-vdW-DF2_eV_per_nm²": -4.4, "change_of_work_function_eV": {"rev-vdW-DF2": -2.41, "r²SCAN+rVV10": -2.49, "optB88-vdW": -2.4, "BEEF-vdW": -2.36}, "work_function_of_the_clean_slab_eV": {"rev-vdW-DF2": 5.07, "r²SCAN+rVV10": 4.95, "optB88-vdW": 5.08, "BEEF-vdW": 4.99}, "tilt_of_each_tail_degrees": [54], "thickness_Å": 8.3, "gauche_bonds_within_the_cell's_tails": 0, "each_molecule's_bonds_to_the_face_Å": ["N–Cu 2.18"], "packings_relaxed_with_the_potential": 66, "DFT's_other_packings_above_it_eV_per_molecule": [0.0, 0.05]}], "between_the_densities": {"molecules_per_nm²_with_the_lowest_energy_per_molecule": {"rev-vdW-DF2": 3.64, "r²SCAN+rVV10": 3.64, "optB88-vdW": 3.64, "BEEF-vdW": 5.21}, "one_density_is_within_0.05_eV_of_the_lowest_in_every_method": false, "energy_of_each_added_molecule_eV": {"from 3.64 to 4.55 per nm²": {"rev-vdW-DF2": -1.0, "r²SCAN+rVV10": -0.9, "optB88-vdW": -1.3, "BEEF-vdW": -1.3}, "from 4.55 to 5.21 per nm²": {"rev-vdW-DF2": -1.1, "r²SCAN+rVV10": -0.9, "optB88-vdW": -1.5, "BEEF-vdW": -1.1}}, "note": "An added molecule's energy is a small difference between two layers, which magnifies their errors several times."}, "structure_of_one_layer": {"molecules_per_nm²": 4.55, "cell_Å": [[5.035, 0.0, 0.0], [2.518, 4.36, 0.0], [0.0, 0.0, 36.0]], "atoms_Å": ["Cu 3.78 3.63 1.00 held", "Cu 5.04 2.91 3.06 held", "Cu 6.29 2.18 5.10", "Cu 2.51 1.46 7.15", "Cu 2.52 1.45 1.00 held", "Cu 3.78 0.73 3.06 held", "Cu 5.05 -0.01 5.13", "Cu 3.77 3.64 7.38", "Cu 6.29 3.63 1.00 held", "Cu 2.52 2.91 3.06 held", "Cu 3.78 2.19 5.13", "Cu 5.03 1.45 7.16", "Cu 5.04 1.45 1.00 held", "Cu 1.26 0.73 3.06 held", "Cu 2.50 -0.01 5.13", "Cu 6.30 3.63 7.16", "N 6.59 8.03 9.55", "C 6.20 6.84 10.32", "C 6.80 6.74 11.73", "C 6.43 5.42 12.40", "C 7.06 5.24 13.78", "C 6.69 3.91 14.45", "C 7.34 3.71 15.82", "C 6.95 2.38 16.47", "C 7.59 2.17 17.84", "H 6.17 8.89 9.92", "H 7.61 8.15 9.55", "H 6.51 5.96 9.72", "H 5.10 6.81 10.36", "H 7.90 6.82 11.66", "H 6.46 7.59 12.35", "H 6.73 4.58 11.75", "H 5.33 5.35 12.49", "H 8.17 5.30 13.69", "H 6.77 6.08 14.44", "H 5.59 3.86 14.55", "H 6.97 3.07 13.78", "H 7.06 4.54 16.49", "H 8.44 3.76 15.72", "H 7.23 1.55 15.80", "H 5.85 2.34 16.56", "H 7.28 2.96 18.55", "H 8.69 2.19 17.78", "H 7.30 1.20 18.28"]}, "run_times": ["rev-vdW-DF2 relaxation of a molecule in VASP, with the learned potential PET-MAD-S choosing the steps, 2 runs (28 atoms): 209 to 240 s each on 32 vCPUs (AMD EPYC, Intel Xeon).", "single points of a molecule in VASP, in rev-vdW-DF2, optB88-vdW, BEEF-vdW (28 atoms): 288 s on 32 vCPUs (AMD EPYC).", "single points of a molecule in VASP, in r²SCAN+rVV10 (28 atoms): 267 s on 32 vCPUs (AMD EPYC).", "search over packings with the learned potential PET-MAD-S and D3 (84 atoms): 391 s on 32 vCPUs (Intel Xeon).", "rev-vdW-DF2 relaxation in VASP, with the learned potential PET-MAD-S choosing the steps, 3 runs (84 atoms): 2,045 to 5,073 s each on 32 vCPUs (AMD EPYC).", "rev-vdW-DF2 relaxation in VASP, with the learned potential PET-MAD-S choosing the steps, 13 runs (16 to 48 atoms): 527 to 1,918 s each on 16 vCPUs (AMD EPYC, Intel Xeon).", "single points in VASP, in rev-vdW-DF2, optB88-vdW, BEEF-vdW (84 atoms): 2,899 s on 32 vCPUs (AMD EPYC).", "single points in VASP, in r²SCAN+rVV10, 6 runs (16 to 84 atoms): 846 to 2,984 s each on 32 vCPUs (AMD EPYC).", "single points in VASP, in rev-vdW-DF2, with spin (84 atoms): 911 s on 32 vCPUs (Intel Xeon).", "single points in VASP, in rev-vdW-DF2, optB88-vdW, BEEF-vdW, 7 runs (16 to 48 atoms): 1,169 to 4,266 s each on 16 vCPUs (AMD EPYC).", "search over packings with the learned potential PET-MAD-S and D3, 2 runs (44 to 48 atoms): 198 to 254 s each on 16 vCPUs (AMD EPYC, Intel Xeon).", "single points in VASP, in rev-vdW-DF2, with spin, 2 runs (44 to 48 atoms): 713 to 777 s each on 16 vCPUs (AMD EPYC, Intel Xeon)."]}